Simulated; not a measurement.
{"title": "Ordered monolayers of R–OH (R = 1H,1H,2H,2H-perfluorodecyl) on bare AlN(10-10)", "method": "Plane-wave PAW DFT in VASP 6.6.1, at 0 K with no vibrations. rev-vdW-DF2 relaxed the structures, and r²SCAN+rVV10, optB88-vdW and BEEF-vdW are single points on those. The three vdW-DFs use VASP's recommended PAW datasets at 500 eV, and r²SCAN+rVV10 harder ones at 600 eV. The single points have real-space projectors, a dipole correction and on a metal a finer mesh of k-points than the relaxations. Smearing is Gaussian, of 0.15 eV on a metal and otherwise 0.03, and energies are extrapolated to none. At each density, rigid molecules with extended chains were packed from random starts, the learned potential PET-MAD-S with D3 relaxed and varied the best of those, and DFT relaxed the lowest few. The free molecule is the lowest of up to four conformers, with its chain extended. A second search on the potential began from the lowest arrangements of the heads and their protons that it had found with ethyl tails.", "known_errors": "This kind of calculation missed our marks against measured monolayers, each of which was compared at its measured density, or else at the one with the lowest energy per molecule. For 33 layers the change of work function was off by 0.5 to 0.6 eV (69 to 87%, by the functional), mostly too negative, which is about as poor as guessing one value. Only 8 of those were measured from a clean face, and there rev-vdW-DF2 was off by 0.4 eV (56%). The tilts of 22 were off by 23° (109%), mostly too large. The thicknesses of 13 were off by 18%, and the densities of 18 by 19%, both mostly too small. The energies are unchecked. A second, harder search of 55 random layers found a packing over 0.1 eV lower for 3 of them, by up to 0.3 eV (16%). It moved their changes of work function, which depend strongly on the packing, by about 0.14 eV (12%) on average, and by up to 1.6 eV. Finer k-points moved 16 layers' energies by at most 0.02 eV (0.3% on average). The layer is a perfect crystal with at most three molecules in its cell, on a flat face. So small a cell can space the heads unevenly, which overstates a layer's crowding. A real layer has disordered chains, domains and pinholes, and may rebuild the face, as thiolates do on Cu, Ag and Au by binding adatoms. The search started from the stated form of the head, with acidic protons free to move, so another form may be lower. No barrier to forming the layer, or to its falling apart, was calculated. The energies leave out the entropy that a gas loses on binding, and any solvent, so they don't by themselves say which density forms. ", "face": {"name": "bare AlN(10-10)", "made": "The slab was cut from the bulk crystal, with 4 bilayers and a bare, relaxed back. The lowest 2 are held. It keeps the lattice constants of r²SCAN+rVV10, and was relaxed again in each layer's own cell."}, "molecule": {"formula": "C₁₀H₅F₁₇O", "smiles": "OCCC(F)(F)C(F)(F)C(F)(F)C(F)(F)C(F)(F)C(F)(F)C(F)(F)C(F)(F)F", "R": "1H,1H,2H,2H-perfluorodecyl"}, "equation": "R–OH → RO* + H*", "notation": "* marks what is on the face, and a negative energy is downhill from the clean face and the gas. The H* is on one of the face's anions. A tilt is from the face's normal, and the thickness runs from the clean face's highest atom to each molecule's highest, both other than H, and is averaged over the cell's molecules. The change of work function is that of the vacuum level over the face, against that under the slab. It leaves out band bending.", "layers": [{"molecules_per_nm²": 3.24, "area_per_molecule_Å²": 30.9, "molecules_in_the_cell": 1, "k_points": "3×4", "energy_of_the_equation_per_molecule_eV": {"rev-vdW-DF2": -3.78, "r²SCAN+rVV10": -4.16, "optB88-vdW": -4.38, "BEEF-vdW": -3.88}, "energy_per_area_in_rev-vdW-DF2_eV_per_nm²": -12.3, "change_of_work_function_eV": {"rev-vdW-DF2": 1.69, "r²SCAN+rVV10": 1.77, "optB88-vdW": 1.71, "BEEF-vdW": 1.83}, "tilt_of_each_tail_degrees": [40], "thickness_Å": 12.9, "gauche_bonds_within_the_cell's_tails": 0, "each_molecule's_bonds_to_the_face_Å": ["O–Al 1.74"], "packings_relaxed_with_the_potential": 228, "DFT's_other_packings_above_it_eV_per_molecule": [0.07, 0.14]}, {"molecules_per_nm²": 2.59, "area_per_molecule_Å²": 38.6, "molecules_in_the_cell": 2, "k_points": "2×3", "energy_of_the_equation_per_molecule_eV": {"rev-vdW-DF2": -3.93, "r²SCAN+rVV10": -4.3, "optB88-vdW": -4.48, "BEEF-vdW": -3.85}, "energy_per_area_in_rev-vdW-DF2_eV_per_nm²": -10.2, "change_of_work_function_eV": {"rev-vdW-DF2": -0.65, "r²SCAN+rVV10": -0.62, "optB88-vdW": -0.66, "BEEF-vdW": -0.56}, "tilt_of_each_tail_degrees": [51, 46], "thickness_Å": 10.9, "gauche_bonds_within_the_cell's_tails": 2, "each_molecule's_bonds_to_the_face_Å": ["O–Al 1.75, F–Al 2.07", "O–Al 1.75"], "packings_relaxed_with_the_potential": 441, "DFT's_other_packings_above_it_eV_per_molecule": [0.05, 0.12]}, {"molecules_per_nm²": 2.16, "area_per_molecule_Å²": 46.3, "molecules_in_the_cell": 1, "k_points": "2×4", "energy_of_the_equation_per_molecule_eV": {"rev-vdW-DF2": -3.94, "r²SCAN+rVV10": -4.4, "optB88-vdW": -4.52, "BEEF-vdW": -3.74}, "energy_per_area_in_rev-vdW-DF2_eV_per_nm²": -8.5, "change_of_work_function_eV": {"rev-vdW-DF2": -0.4, "r²SCAN+rVV10": -0.36, "optB88-vdW": -0.39, "BEEF-vdW": -0.32}, "tilt_of_each_tail_degrees": [61], "thickness_Å": 9.3, "gauche_bonds_within_the_cell's_tails": 0, "each_molecule's_bonds_to_the_face_Å": ["O–Al 1.74, F–Al 2.15"], "packings_relaxed_with_the_potential": 236, "DFT's_other_packings_above_it_eV_per_molecule": [0.06, 0.06]}], "between_the_densities": {"molecules_per_nm²_with_the_lowest_energy_per_molecule": {"rev-vdW-DF2": 2.16, "r²SCAN+rVV10": 2.16, "optB88-vdW": 2.16, "BEEF-vdW": 3.24}, "one_density_is_within_0.05_eV_of_the_lowest_in_every_method": false, "energy_of_each_added_molecule_eV": {"from 2.16 to 2.59 per nm²": {"rev-vdW-DF2": -3.9, "r²SCAN+rVV10": -3.8, "optB88-vdW": -4.3, "BEEF-vdW": -4.4}, "from 2.59 to 3.24 per nm²": {"rev-vdW-DF2": -3.2, "r²SCAN+rVV10": -3.6, "optB88-vdW": -4.0, "BEEF-vdW": -4.0}}, "note": "An added molecule's energy is a small difference between two layers, which magnifies their errors several times."}, "structure_of_one_layer": {"molecules_per_nm²": 3.24, "cell_Å": [[5.476, 2.924, 0.0], [-2.343, 4.386, 0.0], [0.0, 0.0, 42.0]], "atoms_Å": ["Al 4.04 2.31 1.20 held", "N 3.22 3.86 1.00 held", "Al -1.16 2.18 1.76 held", "N -2.06 3.85 1.84 held", "Al -0.01 0.02 3.68 held", "N -0.90 1.68 3.64 held", "Al 0.20 2.93 4.51 held", "N -0.70 4.60 4.53 held", "Al 1.37 0.74 6.35", "N 0.47 2.42 6.34", "Al -1.19 2.20 7.22", "N -2.08 3.87 7.25", "Al -2.31 4.41 9.08", "N -0.91 1.66 9.04", "Al 0.15 3.02 9.71", "N -0.69 4.59 9.92", "Al 1.31 0.85 1.20 held", "N 0.48 2.39 1.00 held", "Al 1.58 3.64 1.76 held", "N 0.68 5.31 1.84 held", "Al 2.73 1.48 3.68 held", "N 1.84 3.15 3.64 held", "Al 2.93 4.39 4.51 held", "N 2.04 6.07 4.53 held", "Al 4.10 2.20 6.35", "N 3.21 3.88 6.32", "Al 1.57 3.67 7.22", "N 0.67 5.34 7.25", "Al 0.36 5.83 9.08", "N 1.86 3.14 9.04", "Al 2.93 4.38 9.98", "N 2.05 6.05 9.92", "O 3.19 3.81 11.61", "C 2.94 4.46 12.85", "C 1.51 4.14 13.32", "C 1.24 4.72 14.69", "F 1.35 6.10 14.66", "F 2.20 4.26 15.58", "C -0.17 4.37 15.27", "F -0.35 3.02 15.14", "F -1.10 5.00 14.48", "C -0.40 4.77 16.77", "F 0.52 4.11 17.53", "F -0.20 6.11 16.88", "C -1.82 4.42 17.35", "F -2.77 5.08 16.62", "F -2.02 3.07 17.20", "C -2.02 4.77 18.87", "F -1.10 4.08 19.60", "F -1.79 6.11 19.03", "C -3.45 4.44 19.44", "F -4.37 5.18 18.76", "F -3.70 3.12 19.25", "C -3.62 4.74 20.97", "F -3.35 6.05 21.21", "F -2.75 3.97 21.69", "C -5.05 4.45 21.54", "F -5.06 4.80 22.85", "F -6.00 5.16 20.90", "F -5.35 3.13 21.45", "H 3.66 4.10 13.59", "H 3.07 5.56 12.76", "H 1.39 3.05 13.37", "H 0.76 4.55 12.61", "H 1.85 6.41 10.87"]}, "run_times": ["rev-vdW-DF2 relaxation of a molecule in VASP, with the learned potential PET-MAD-S choosing the steps, 2 runs (33 atoms): 599 to 876 s each on 32 vCPUs (AMD EPYC).", "single points of a molecule in VASP, in rev-vdW-DF2, optB88-vdW, BEEF-vdW (33 atoms): 692 s on 32 vCPUs (AMD EPYC).", "single points of a molecule in VASP, in r²SCAN+rVV10 (33 atoms): 335 s on 32 vCPUs (AMD EPYC).", "search over packings with the learned potential PET-MAD-S and D3, 12 runs (41 to 81 atoms): 140 to 548 s each on 16 vCPUs (AMD EPYC).", "rev-vdW-DF2 relaxation in VASP, with the learned potential PET-MAD-S choosing the steps, 11 runs (65 to 146 atoms): 431 to 1,886 s each on 32 vCPUs (AMD EPYC, Intel Xeon).", "rev-vdW-DF2 relaxation in VASP, with the learned potential PET-MAD-S choosing the steps, 5 runs (32 to 48 atoms): 236 to 690 s each on 16 vCPUs (AMD EPYC).", "single points in VASP, in rev-vdW-DF2, optB88-vdW, BEEF-vdW, 4 runs (65 to 146 atoms): 433 to 1,197 s each on 32 vCPUs (AMD EPYC).", "single points in VASP, in r²SCAN+rVV10, 6 runs (32 to 146 atoms): 394 to 2,046 s each on 32 vCPUs (AMD EPYC, Intel Xeon).", "single points in VASP, in rev-vdW-DF2, with spin, 3 runs (65 to 146 atoms): 218 to 1,143 s each on 32 vCPUs (AMD EPYC).", "single points in VASP, in rev-vdW-DF2, optB88-vdW, BEEF-vdW, 2 runs (32 to 48 atoms): 623 to 674 s each on 16 vCPUs (AMD EPYC).", "search over packings with the learned potential PET-MAD-S and D3, 6 runs (98 to 146 atoms): 597 to 2,031 s each on 32 vCPUs (AMD EPYC, Intel Xeon)."]}